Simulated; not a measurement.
{"series": "Ni clusters on bare rutile TiO₂(110)", "what_changes": "the number of atoms", "about": "These values are gathered from the members' own records, and the series may have further members that aren't given here. A pair of members is compared in the methods that have both. The methods disagree on it if two put it in opposite orders, each by more than any stated margin, and it's otherwise too close to tell if one is within that margin. Signs are counted likewise. A percentage is null where the mean size is within the margin. Agreement between methods doesn't show that they're right.", "quantities": [{"quantity": "binding of the last atom, against a lone adatom, in eV", "methods_and_checks": ["Slab DFT in our DFT code, on the lowest flat and heaped clusters that a search with learned potentials and DFT found. Each semilocal method relaxed those, and any hybrid's or VASP's values are single points. A positive binding is a gain. One that breaks or much stretches a bond of the slab counts as reacted, and is used only where no other was found, or where most clusters react. A cluster is heaped if an atom sits on top of others, or stands over 1.2 Å above one and clearly further from the slab, so an upright one counts. Any other is called flat, and can be tilted, puckered or even three-dimensional. Either may be a saddle. This method missed our own marks against measurements. In r²SCAN+rVV10, dimers' binding on metals had a median error of 47% (0.09 eV; always guessing the measured median gives 34%), too strong in 6 of 14, with the right sign in 10 of 11 changes over 0.1 eV. Lone atoms' binding, nearly all on metals, had a median error of 26% (0.53 eV; always guessing the measured median gives 15%), too strong in 21 of 26, with the right sign in 48 of 62 changes over 0.1 eV. Whether the flat cluster of six is the lower gave the observed wetting in 50 of 59 pairs, and wrongly said 'wets' in 9 and 'does not wet' in 0, while guessing that metals alone are wetted gets 50. No nitride, silica or passivated face was among these. The search can miss a form's lowest cluster, and the slab, its mesh or a sheet's cell can be too small. A search of twice the effort from another seed, on 25 random pairs whose surface mostly stays intact, ended over 0.1 eV lower for 8 of 129 structures and as much higher for 1 (by at most 1.2 eV, or 11% of that one's binding against free atoms). It found 6 forms that the first hadn't, and missed 3. With a denser mesh (and a metal one layer thicker) or a wider sheet, the binding per atom of 12 clusters of four against free atoms moved by at most 0.09 eV (2%). Heaped less flat moved by at most 0.11 eV (10% of its mean size), but for one case whose new search missed the lowest heap, by 2.0 eV."], "members": [{"member": "2 atoms", "note": "Its own record lists doubts.", "r²SCAN+rVV10": 0.67, "rev-vdW-DF2": 0.3, "HSE06+D3(BJ)": 0.74}, {"member": "3 atoms", "note": "Its own record lists doubts.", "r²SCAN+rVV10": 0.76, "rev-vdW-DF2": 0.79}, {"member": "4 atoms", "note": "Its own record lists doubts.", "r²SCAN+rVV10": 0.79, "rev-vdW-DF2": 0.91}, {"member": "5 atoms", "note": "Its own record lists doubts.", "r²SCAN+rVV10": 1.28, "rev-vdW-DF2": 1.27}, {"member": "6 atoms", "note": "Its own record lists doubts.", "r²SCAN+rVV10": 1.03, "rev-vdW-DF2": 0.98}], "agreement": {"margin": 0.05, "all methods": {"on_each_member's_sign": {"agree": 5, "disagree": 0}, "on_each_pair's_order": {"agree": 9, "disagree": 0, "too_close_to_tell": 1}}, "rev-vdW-DF2 against r²SCAN+rVV10": {"on_each_member's_sign": {"agree": 5, "disagree": 0}, "on_each_pair's_order": {"agree": 9, "disagree": 0, "too_close_to_tell": 1}, "mean_difference": -0.056, "mean_absolute_difference_as_percent_of_the_mean_size": 12.8, "mean_absolute_difference_in_changes_between_members_as_percent_of_their_mean_size": 71.1}}}, {"quantity": "energy per atom over the bulk metal, in eV", "methods_and_checks": ["Slab DFT in our DFT code, on the lowest flat and heaped clusters that a search with learned potentials and DFT found. Each semilocal method relaxed those, and any hybrid's or VASP's values are single points. A positive binding is a gain. One that breaks or much stretches a bond of the slab counts as reacted, and is used only where no other was found, or where most clusters react. A cluster is heaped if an atom sits on top of others, or stands over 1.2 Å above one and clearly further from the slab, so an upright one counts. Any other is called flat, and can be tilted, puckered or even three-dimensional. Either may be a saddle. This method missed our own marks against measurements. In r²SCAN+rVV10, dimers' binding on metals had a median error of 47% (0.09 eV; always guessing the measured median gives 34%), too strong in 6 of 14, with the right sign in 10 of 11 changes over 0.1 eV. Lone atoms' binding, nearly all on metals, had a median error of 26% (0.53 eV; always guessing the measured median gives 15%), too strong in 21 of 26, with the right sign in 48 of 62 changes over 0.1 eV. Whether the flat cluster of six is the lower gave the observed wetting in 50 of 59 pairs, and wrongly said 'wets' in 9 and 'does not wet' in 0, while guessing that metals alone are wetted gets 50. No nitride, silica or passivated face was among these. The search can miss a form's lowest cluster, and the slab, its mesh or a sheet's cell can be too small. A search of twice the effort from another seed, on 25 random pairs whose surface mostly stays intact, ended over 0.1 eV lower for 8 of 129 structures and as much higher for 1 (by at most 1.2 eV, or 11% of that one's binding against free atoms). It found 6 forms that the first hadn't, and missed 3. With a denser mesh (and a metal one layer thicker) or a wider sheet, the binding per atom of 12 clusters of four against free atoms moved by at most 0.09 eV (2%). Heaped less flat moved by at most 0.11 eV (10% of its mean size), but for one case whose new search missed the lowest heap, by 2.0 eV."], "members": [{"member": "2 atoms", "note": "Its own record lists doubts.", "r²SCAN+rVV10": 1.87, "PBEsol": 2.12, "rev-vdW-DF2": 1.98}, {"member": "3 atoms", "note": "Its own record lists doubts.", "r²SCAN+rVV10": 1.73, "PBEsol": 1.94, "rev-vdW-DF2": 1.76}, {"member": "4 atoms", "note": "Its own record lists doubts.", "r²SCAN+rVV10": 1.65, "PBEsol": 1.76, "rev-vdW-DF2": 1.63}, {"member": "5 atoms", "note": "Its own record lists doubts.", "r²SCAN+rVV10": 1.5, "PBEsol": 1.57, "rev-vdW-DF2": 1.47}, {"member": "6 atoms", "note": "Its own record lists doubts.", "r²SCAN+rVV10": 1.45, "PBEsol": 1.53, "rev-vdW-DF2": 1.42}], "agreement": {"margin": 0.04, "all methods": {"on_each_member's_sign": {"agree": 5, "disagree": 0}, "on_each_pair's_order": {"agree": 9, "disagree": 0, "too_close_to_tell": 1}}, "PBEsol against r²SCAN+rVV10": {"on_each_member's_sign": {"agree": 5, "disagree": 0}, "on_each_pair's_order": {"agree": 9, "disagree": 0, "too_close_to_tell": 1}, "mean_difference": 0.144, "mean_absolute_difference_as_percent_of_the_mean_size": 8.8, "mean_absolute_difference_in_changes_between_members_as_percent_of_their_mean_size": 45.8}, "rev-vdW-DF2 against r²SCAN+rVV10": {"on_each_member's_sign": {"agree": 5, "disagree": 0}, "on_each_pair's_order": {"agree": 10, "disagree": 0}, "mean_difference": 0.012, "mean_absolute_difference_as_percent_of_the_mean_size": 2.7, "mean_absolute_difference_in_changes_between_members_as_percent_of_their_mean_size": 31.8}}}, {"quantity": "heaped less flat, for the whole cluster (positive if flat is lower), in eV", "methods_and_checks": ["Slab DFT in our DFT code, on the lowest flat and heaped clusters that a search with learned potentials and DFT found. Each semilocal method relaxed those, and any hybrid's or VASP's values are single points. A positive binding is a gain. One that breaks or much stretches a bond of the slab counts as reacted, and is used only where no other was found, or where most clusters react. A cluster is heaped if an atom sits on top of others, or stands over 1.2 Å above one and clearly further from the slab, so an upright one counts. Any other is called flat, and can be tilted, puckered or even three-dimensional. Either may be a saddle. This method missed our own marks against measurements. In r²SCAN+rVV10, dimers' binding on metals had a median error of 47% (0.09 eV; always guessing the measured median gives 34%), too strong in 6 of 14, with the right sign in 10 of 11 changes over 0.1 eV. Lone atoms' binding, nearly all on metals, had a median error of 26% (0.53 eV; always guessing the measured median gives 15%), too strong in 21 of 26, with the right sign in 48 of 62 changes over 0.1 eV. Whether the flat cluster of six is the lower gave the observed wetting in 50 of 59 pairs, and wrongly said 'wets' in 9 and 'does not wet' in 0, while guessing that metals alone are wetted gets 50. No nitride, silica or passivated face was among these. The search can miss a form's lowest cluster, and the slab, its mesh or a sheet's cell can be too small. A search of twice the effort from another seed, on 25 random pairs whose surface mostly stays intact, ended over 0.1 eV lower for 8 of 129 structures and as much higher for 1 (by at most 1.2 eV, or 11% of that one's binding against free atoms). It found 6 forms that the first hadn't, and missed 3. With a denser mesh (and a metal one layer thicker) or a wider sheet, the binding per atom of 12 clusters of four against free atoms moved by at most 0.09 eV (2%). Heaped less flat moved by at most 0.11 eV (10% of its mean size), but for one case whose new search missed the lowest heap, by 2.0 eV."], "members": [{"member": "3 atoms", "note": "Its own record lists doubts.", "r²SCAN+rVV10": 0.21, "PBEsol": 0.01, "rev-vdW-DF2": -0.12}, {"member": "4 atoms", "note": "Its own record lists doubts.", "r²SCAN+rVV10": -0.07, "PBEsol": -0.25, "rev-vdW-DF2": -0.35, "HSE06+D3(BJ)": -0.09}, {"member": "5 atoms", "note": "Its own record lists doubts.", "r²SCAN+rVV10": -0.28, "PBEsol": -0.96, "rev-vdW-DF2": -0.86}, {"member": "6 atoms", "note": "Its own record lists doubts.", "r²SCAN+rVV10": -0.46, "PBEsol": -0.26, "rev-vdW-DF2": -0.37, "HSE06+D3(BJ)": -0.56}], "agreement": {"margin": 0.05, "all methods": {"on_each_member's_sign": {"agree": 3, "disagree": 1}, "on_each_pair's_order": {"agree": 4, "disagree": 1, "too_close_to_tell": 1}}, "PBEsol against r²SCAN+rVV10": {"on_each_member's_sign": {"agree": 3, "disagree": 0, "too_close_to_tell": 1}, "on_each_pair's_order": {"agree": 4, "disagree": 1, "too_close_to_tell": 1}, "mean_difference": -0.215, "mean_absolute_difference_as_percent_of_the_mean_size": 123.5, "mean_absolute_difference_in_changes_between_members_as_percent_of_their_mean_size": 119.8}, "rev-vdW-DF2 against r²SCAN+rVV10": {"on_each_member's_sign": {"agree": 3, "disagree": 1}, "on_each_pair's_order": {"agree": 4, "disagree": 1, "too_close_to_tell": 1}, "mean_difference": -0.275, "mean_absolute_difference_as_percent_of_the_mean_size": 125.5, "mean_absolute_difference_in_changes_between_members_as_percent_of_their_mean_size": 92.8}, "HSE06+D3(BJ) against r²SCAN+rVV10": {"on_each_member's_sign": {"agree": 2, "disagree": 0}, "on_each_pair's_order": {"agree": 1, "disagree": 0}, "mean_difference": -0.06, "mean_absolute_difference_as_percent_of_the_mean_size": 22.6, "mean_absolute_difference_in_changes_between_members_as_percent_of_their_mean_size": 20.5}}}]}